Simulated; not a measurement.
{"material": "amorphous Si₇₈La₂₂ oxynitride with 12% N", "family": "silicate, aluminate and oxynitride glasses", "design": {"Al": 0, "Mg": 0, "Sr": 0, "La": 22, "Y": 0, "Sc": 0, "Ta": 0, "Ti": 0, "nitrogen": 12}, "nominal_atomic_percent": {"Si": 28.03, "La": 7.91, "O": 56.38, "N": 7.69}, "method": "One small cell of this glass, which a learned potential quenched from the melt. r²SCAN in the DFT code relaxed the atoms without spin, in a cell whose volume the potential had set, and HSE06 was run on the result. A gap lies between a cell's highest filled and lowest empty levels at Γ, so tail and defect states count. The formation energy is from the elements' crystals and O₂ and N₂ molecules, with no correction. The quench is many orders of magnitude faster than any real melt's, and the glass has no hydrogen or pores, so a deposited film may be denser or lighter. This composition may crystallise, unmix or lose nitrogen when it is really melted.", "check_against_measurements": "None of these values has been checked against measurements.", "atoms_in_the_cell": {"La": 6, "N": 6, "O": 44, "Si": 22}, "shows_crystalline_order": false, "formation_energy_ev_per_atom": -2.816, "r2scan_gap_ev": 3.816, "hse06_gap_ev": 4.935, "relaxation": {"converged": true, "steps": 7, "energy_change_ev": -0.133, "largest_force_left_ev_per_angstrom": 0.049}, "structure_from_the_learned_potential": {"cubic_cell_side_angstrom": 10.407, "positions_angstrom": {"La": [[4.914, 4.959, 4.858], [3.201, 7.1, 2.054], [7.533, 4.096, 1.648], [4.386, 3.597, 9.755], [9.08, 3.001, 4.86], [9.976, 2.229, 8.597]], "N": [[5.879, 0.144, 4.937], [1.098, 7.189, 6.348], [7.944, 3.488, 7.622], [1.326, 8.587, 0.86], [1.257, 6.286, 3.546], [9.348, 4.333, 9.903]], "O": [[8.479, 9.154, 9.518], [3.73, 1.246, 6.083], [5.387, 0.316, 10.086], [0.304, 4.799, 5.481], [1.553, 3.477, 9.589], [2.79, 0.013, 9.75], [5.138, 3.764, 7.55], [1.113, 9.055, 8.423], [4.558, 8.498, 3.364], [0.059, 0.315, 10.167], [9.17, 9.461, 1.653], [7.143, 5.533, 3.625], [7.318, 2.244, 3.293], [4.003, 5.807, 10.234], [0.583, 9.142, 3.424], [9.656, 4.397, 2.778], [7.857, 0.97, 0.463], [7.003, 8.675, 7.492], [6.708, 4.561, 9.888], [6.056, 1.329, 7.406], [6.463, 2.889, 5.456], [6.752, 6.619, 5.857], [1.097, 9.894, 5.873], [4.489, 9.789, 7.697], [2.232, 0.83, 3.92], [9.729, 7.03, 1.989], [8.647, 0.609, 7.684], [5.739, 2.442, 1.028], [3.054, 7.126, 8.114], [0.842, 5.911, 8.804], [7.147, 8.305, 3.839], [9.427, 8.651, 6.989], [4.319, 5.367, 2.952], [9.205, 6.836, 4.821], [0.71, 2.647, 6.646], [2.45, 4.884, 6.933], [5.5, 6.658, 8.134], [1.082, 5.324, 1.023], [6.145, 10.367, 2.279], [2.591, 3.325, 4.906], [8.045, 6.201, 8.186], [10.055, 1.13, 4.306], [4.425, 8.343, 9.944], [4.595, 2.245, 3.801]], "Si": [[5.884, 9.354, 3.598], [6.245, 0.907, 0.938], [8.378, 9.466, 7.899], [6.114, 1.739, 4.24], [4.276, 6.931, 9.126], [3.245, 1.829, 4.651], [6.886, 7.057, 7.444], [0.06, 8.517, 1.986], [0.387, 6.418, 4.976], [0.618, 8.749, 6.902], [7.626, 6.86, 4.433], [6.443, 2.897, 7.152], [5.065, 0.384, 6.521], [0.198, 5.671, 2.374], [0.825, 0.05, 4.357], [8.006, 4.682, 8.875], [8.953, 10.175, 0.255], [0.602, 4.749, 9.957], [1.358, 9.602, 9.946], [1.54, 3.862, 6.044], [4.265, 9.849, 9.321], [1.816, 6.274, 7.587]]}}, "structure_relaxed_by_dft": {"cubic_cell_side_angstrom": 10.407, "positions_angstrom": {"La": [[4.89, 5.016, 4.764], [3.214, 7.115, 2.005], [7.546, 4.159, 1.628], [4.305, 3.587, 9.809], [9.089, 2.976, 4.849], [9.984, 2.227, 8.612]], "N": [[5.85, 0.163, 4.935], [1.084, 7.186, 6.348], [7.928, 3.48, 7.682], [1.309, 8.569, 0.83], [1.312, 6.272, 3.561], [9.369, 4.335, 9.914]], "O": [[8.509, 9.116, 9.5], [3.728, 1.265, 6.095], [5.374, 0.3, 10.089], [0.299, 4.788, 5.488], [1.592, 3.514, 9.605], [2.78, 10.407, 9.732], [5.114, 3.694, 7.684], [1.1, 9.063, 8.394], [4.603, 8.448, 3.387], [0.055, 0.315, 10.149], [9.168, 9.457, 1.652], [7.108, 5.604, 3.613], [7.285, 2.258, 3.314], [3.965, 5.831, 10.217], [0.612, 9.128, 3.398], [9.657, 4.415, 2.791], [7.86, 0.936, 0.429], [6.999, 8.676, 7.51], [6.721, 4.631, 9.937], [6.055, 1.308, 7.428], [6.427, 2.908, 5.504], [6.774, 6.638, 5.863], [1.072, 9.896, 5.853], [4.463, 9.79, 7.684], [2.244, 0.814, 3.923], [9.746, 7.018, 2.019], [8.65, 0.603, 7.681], [5.769, 2.429, 1.007], [3.07, 7.13, 8.061], [0.861, 5.941, 8.843], [7.198, 8.351, 3.872], [9.404, 8.639, 6.956], [4.346, 5.323, 2.84], [9.228, 6.812, 4.795], [0.695, 2.623, 6.624], [2.416, 4.876, 6.95], [5.514, 6.632, 8.128], [1.105, 5.331, 1.044], [6.127, 10.348, 2.263], [2.585, 3.328, 4.925], [8.056, 6.2, 8.19], [10.064, 1.117, 4.25], [4.413, 8.336, 9.92], [4.573, 2.272, 3.807]], "Si": [[5.904, 9.352, 3.606], [6.262, 0.897, 0.927], [8.381, 9.468, 7.893], [6.087, 1.777, 4.272], [4.279, 6.934, 9.097], [3.229, 1.836, 4.662], [6.907, 7.055, 7.45], [0.056, 8.508, 1.967], [0.405, 6.396, 4.97], [0.596, 8.748, 6.882], [7.647, 6.888, 4.443], [6.43, 2.887, 7.208], [5.055, 0.399, 6.535], [0.229, 5.669, 2.398], [0.829, 0.036, 4.333], [8.011, 4.698, 8.91], [8.961, 10.145, 0.241], [0.623, 4.768, 9.977], [1.338, 9.591, 9.931], [1.524, 3.849, 6.06], [4.259, 9.845, 9.312], [1.803, 6.277, 7.594]]}}, "run_times": ["a learned potential's quench at 7 K/ps in LAMMPS, 4 melts to a run, 4 runs (398 atoms): 4,233 to 5,279 s each on 4 vCPUs (AMD EPYC).", "a learned potential's quench of 6 small cells in LAMMPS (78 atoms): 196 s on 4 vCPUs (AMD EPYC).", "r²SCAN relaxation, 6 runs (78 atoms): 27 to 103 s each on 16 vCPUs (Intel Xeon).", "r²SCAN single point, 6 runs (78 atoms): 8 to 17 s each on 16 vCPUs (Intel Xeon).", "HSE06 single point, 6 runs (78 atoms): 17 to 45 s each on 16 vCPUs (Intel Xeon)."]}